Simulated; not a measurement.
{"formula": "EuRuGa", "space_group": "P4/nmm", "property": "Bader charges", "method": {"name": "r²SCAN, with Bader's analysis of the density", "program": "our DFT code", "known_error": "In our tests on over 100 crystals, our DFT code's and VASP's mean charges of an element differed by 0.01 e in the median, and by about 0.3 e at most, in perchlorates, where our DFT code's match a calculation with all the electrons."}, "notes": ["A Bader charge is not an oxidation state: in a salt it's usually smaller, and in an alloy it also counts how the atoms share the space.", "Our own script averages the atoms' charges, and gives any maximum of the density on a bond between two like atoms of a non-metal or metalloid to those atoms.", "Electrons between the atoms, as in an electride, count as an atom's unless the density has a maximum there.", "The remaining notes are on the crystal's structure and ground state.", "r²SCAN puts Eu's filled 4f levels too high, which narrows the gap of a compound of divalent Eu or closes it, and its volume can be 5% too small.", "r²SCAN can choose the wrong magnetic order in a metal."], "caution": "The crystal's structure or ground state is in some doubt; see the notes after the results.", "values": {"mean_charges_e": {"Eu": 1.19, "Ru": -0.87, "Ga": -0.32}, "mean_basin_volumes_Å3": {"Eu": 23.2, "Ru": 21.2, "Ga": 21.8}}, "structure": {"origin_choice": 2, "cell": {"a": 4.506, "c": 6.523}, "sites": [["Eu", "2c", 0.25, 0.25, 0.3109], ["Ru", "2a", 0.75, 0.25, 0], ["Ga", "2c", 0.25, 0.25, 0.8323]], "relaxed_in": "r²SCAN", "starting_structure": "a guess, made by putting other elements into another crystal's structure, and relaxing or resizing it with learned potentials"}, "ground_state": {"method": "r²SCAN", "program": "our DFT code", "energy_above_hull_meV_per_atom": 0, "magnetic_order": "ferromagnetic", "kind_of_order_is_decided_in_this_method": false}, "notes_on_the_results": {"notes": ["The remaining notes are on the crystal's structure and ground state.", "The magnetic order is undecided, since the lowest states are too close to rank with confidence."]}, "run_times": {"this_property": ["Our DFT code, r²SCAN single point with Bader charges (6 atoms, 648 k-points, spin-polarised): 1.8 min on 4 vCPUs (Intel Xeon)."]}}